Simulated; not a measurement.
{"series": "Adsorption of compounds of Al on Si(110), with one H on each top Si atom, beyond DFT", "what_changes": "the ligands", "about": "These values are gathered from the members' own records, and the series may have further members that aren't given here. A pair of members is compared in the methods that have both. The methods disagree on it if two put it in opposite orders, each by more than any stated margin, and it's otherwise too close to tell if one is within that margin. Signs are counted likewise. A percentage is null where the mean size is within the margin. Agreement between methods doesn't show that they're right.", "quantities": [{"quantity": "adsorption energy, in eV", "methods_and_checks": ["Plane-wave PAW DFT, with one adsorbate in a periodic slab's cell. A learned potential proposed the poses, r²SCAN+rVV10 relaxed the best, and the other functionals took its lowest structure, which they relaxed again on metals and left as it was elsewhere, so another form may be lower in them. Each value is for the lowest structure found in which the adsorbate stays whole, counted from the clean slab and the free adsorbate, and is negative for binding. A member that reacted in every start, or in effect in its lowest structure, is missing. Reactions weren't searched for and no barrier was calculated, so a member with no remark on a lower product may be only metastable too. Members can also differ in their cell, as each one's coverage shows, and unlike surfaces in their slab's thickness and in how fully they're ended. The methods beyond DFT are single points on r²SCAN+rVV10's structures. The RPA takes the whole slab and PBEsol's orbitals, and rSE adds renormalised single excitations. A CCSD(T)-corrected value is RPA+rSE's on the slab, or failing that r²SCAN+rVV10's, plus CCSD(T)'s difference from it on a capped cluster."], "members": [{"member": "AlCl3", "note": "0.8 per nm²; Al partly bonded to the surface's H at 1.89 Å; counted from the monomer, though its vapour can be largely dimers; in r²SCAN+rVV10 its class is unchecked against measurements; in CCSD(T) its class is unchecked against measurements", "CCSD(T)-corrected": -0.6, "RPA+rSE": -0.65, "RPA": -0.49, "r²SCAN+rVV10": -0.66, "rev-vdW-DF2": -0.63, "RPBE-D3": -0.62, "HSE06-D3": -0.8, "ωB97M-V": -0.68}, {"member": "AlMe2Cl", "note": "0.8 per nm²; Al partly bonded to the surface's H at 2.06 Å; counted from the monomer, though its vapour can be largely dimers; in r²SCAN+rVV10 its class is unchecked against measurements; in CCSD(T) its class is unchecked against measurements", "CCSD(T)-corrected": -0.45, "RPA+rSE": -0.49, "RPA": -0.35, "r²SCAN+rVV10": -0.5, "rev-vdW-DF2": -0.48, "RPBE-D3": -0.46, "HSE06-D3": -0.61, "ωB97M-V": -0.54}, {"member": "AlMe3", "note": "0.8 per nm²; Al partly bonded to the surface's H at 2.15 Å; counted from the monomer, though its vapour can be largely dimers; in r²SCAN+rVV10 its class is unchecked against measurements; in CCSD(T) its class is unchecked against measurements", "CCSD(T)-corrected": -0.41, "RPA+rSE": -0.44, "RPA": -0.31, "r²SCAN+rVV10": -0.45, "rev-vdW-DF2": -0.44, "RPBE-D3": -0.41, "HSE06-D3": -0.55, "ωB97M-V": -0.5}], "agreement": {"margin": 0.05, "all methods": {"on_each_member's_sign": {"agree": 3, "disagree": 0}, "on_each_pair's_order": {"agree": 2, "disagree": 0, "too_close_to_tell": 1}}, "RPA+rSE against CCSD(T)-corrected": {"on_each_member's_sign": {"agree": 3, "disagree": 0}, "on_each_pair's_order": {"agree": 2, "disagree": 0, "too_close_to_tell": 1}, "mean_difference": -0.04, "mean_absolute_difference_as_percent_of_the_mean_size": 8.2, "mean_absolute_difference_in_changes_between_members_as_percent_of_their_mean_size": 10.5}, "RPA against CCSD(T)-corrected": {"on_each_member's_sign": {"agree": 3, "disagree": 0}, "on_each_pair's_order": {"agree": 2, "disagree": 0, "too_close_to_tell": 1}, "mean_difference": 0.103, "mean_absolute_difference_as_percent_of_the_mean_size": 21.2, "mean_absolute_difference_in_changes_between_members_as_percent_of_their_mean_size": 5.3}, "r²SCAN+rVV10 against CCSD(T)-corrected": {"on_each_member's_sign": {"agree": 3, "disagree": 0}, "on_each_pair's_order": {"agree": 2, "disagree": 0, "too_close_to_tell": 1}, "mean_difference": -0.05, "mean_absolute_difference_as_percent_of_the_mean_size": 10.3, "mean_absolute_difference_in_changes_between_members_as_percent_of_their_mean_size": 10.5}, "rev-vdW-DF2 against CCSD(T)-corrected": {"on_each_member's_sign": {"agree": 3, "disagree": 0}, "on_each_pair's_order": {"agree": 2, "disagree": 0, "too_close_to_tell": 1}, "mean_difference": -0.03, "mean_absolute_difference_as_percent_of_the_mean_size": 6.2, "mean_absolute_difference_in_changes_between_members_as_percent_of_their_mean_size": 0.0}, "RPBE-D3 against CCSD(T)-corrected": {"on_each_member's_sign": {"agree": 3, "disagree": 0}, "on_each_pair's_order": {"agree": 2, "disagree": 0, "too_close_to_tell": 1}, "mean_difference": -0.01, "mean_absolute_difference_as_percent_of_the_mean_size": 2.1, "mean_absolute_difference_in_changes_between_members_as_percent_of_their_mean_size": 10.5}, "HSE06-D3 against CCSD(T)-corrected": {"on_each_member's_sign": {"agree": 3, "disagree": 0}, "on_each_pair's_order": {"agree": 2, "disagree": 0, "too_close_to_tell": 1}, "mean_difference": -0.167, "mean_absolute_difference_as_percent_of_the_mean_size": 34.2, "mean_absolute_difference_in_changes_between_members_as_percent_of_their_mean_size": 31.6}, "ωB97M-V against CCSD(T)-corrected": {"on_each_member's_sign": {"agree": 3, "disagree": 0}, "on_each_pair's_order": {"agree": 2, "disagree": 0, "too_close_to_tell": 1}, "mean_difference": -0.0867, "mean_absolute_difference_as_percent_of_the_mean_size": 17.8, "mean_absolute_difference_in_changes_between_members_as_percent_of_their_mean_size": 5.3}}}]}